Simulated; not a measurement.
{"material": "Cmcm YGe(010) on P6₃mc ZnS(10-10) [4H polytype]", "family": "metals on semiconductors and insulators", "design": {"substrate": "ZnS P6_3mc", "film": "YGe", "fit": 1}, "method": "One abrupt interface between two stoichiometric slabs in vacuum, at 0 K, with the film strained to the substrate. Indices are on the axes of each space group's standard setting. Each crystal was relaxed beforehand in r²SCAN+rVV10 in VASP. The learned potential PET-MAD ranked its faces and endings, and with D3 chose the arrangement, and but for magnetic metals and some other magnets set the film's thinning and inner displacements and each slab's far face, which DFT holds as they are. r²SCAN+rVV10 in our DFT code (PAW, 480 eV, dipole correction) relaxed up to 6 Å on each side of the interface, and the same atoms of each slab alone, for up to three pairs of endings. The values are those of the pair with the highest work of separation less the cost of its two cuts, which is the potential's less what the bare slabs gain in DFT. Band edges are those of the unstrained bulk crystals in HSE06, plus any spin–orbit shift from r²SCAN in VASP, lined up by the atoms' potentials in each slab's middle, and followed to the interface along any field there.", "check_against_measurements": {"summary": "The barriers were compared with published measurements on 249 pairs, whatever face was measured and with a pair's two barriers related by its measured gap, and were 0.45 eV off for electrons and 0.53 for holes (root mean square), with the largest misses on wide gaps. Their differences between two substrates under one metal beat predicting none, though for electrons only narrowly without the gaps of over 5 eV, but those between two metals on one substrate didn't: they were 0.44 eV off against 0.38, though 70% of those measured at 0.2 eV or more had the right sign. The works were compared with those of 62 pairs, mostly from liquid drops on ceramics or glass and then raised by 28% (the median by which the solid metals' calculated surface energies exceed their liquids' measured surface tensions), and were 0.76 J/m² too high on average, most of all on nitrides, SiC and diamond, and their differences were worse than predicting none (1.04 against 0.54 J/m²). The dipole is unchecked. Where two metals' barriers were calculated to differ by 0.65 eV or more, the measured difference was typically a third of that, so a ranking of metals is the calculation's, and may not hold in real contacts. The 25 electron barriers that were calculated at 0.6 eV or less, with 1.5 eV or more for holes, were 0.5 eV too low on average. About a fifth of the library was added after this comparison: most of its magnets, ordered alloys and semimetals, every crystal of over 24 atoms, and those with Pr, Nd or a noble gas. Eleven electron barriers with those metals, seven of them Cr's, were then 0.77 eV off, or 0.43 without Cr on BN, which was 2.2 eV too low. Three more were stopped unfinished.", "properties": {"electron barrier": {"bar": "missed, with an error in a change of substrate of 0.63 eV, against a bar of 0.40 and 1.31 for predicting no change", "least_change_taken_as_resolved": "0.65 eV"}, "hole barrier": {"bar": "missed, with an error in a change of substrate of 0.80 eV, against a bar of 0.40 and 1.71 for predicting no change", "least_change_taken_as_resolved": "0.8 eV"}}, "failed": {"a barrier's change between two metals on one substrate": "an error of 0.44 eV, against a bar of 0.40 and 0.38 for predicting no change", "work of separation": "an error in a change of 1.04 J/m², against a bar of 0.45 and 0.54 for predicting no change"}}, "known_limit": "Against measurements of liquid metals on crystals with a gap, this method's works of separation did worse than predicting no change. They are those of ideal, clean faces, and can be many times the measured ones, above all on diamond, SiC and nitrides.", "warnings": ["Nothing tests whether the two crystals would react, or whether this interface could be grown. Other faces, endings or oxygen contents can give very different values."], "substrate": {"formula": "ZnS", "space_group": "P6_3mc", "lattice_lengths_A": [3.796, 3.796, 12.425], "face": "(10-10)", "cells_in_the_ending": 1, "outer_planes_before_relaxing": "ZnS, Zn₂S₂ at 1.1 Å, ZnS at 2.2 Å", "hse06_gap_eV": 3.44, "r2scan_rvv10_gap_without_spin_orbit_coupling_eV": 2.73, "spin_orbit_coupling_included": true, "bare_ionisation_energy_eV": 6.83, "bare_electron_affinity_eV": 3.39}, "film": {"formula": "YGe", "space_group": "Cmcm", "lattice_lengths_A": [4.276, 10.685, 3.942], "face": "(010)", "cells_in_the_ending": 1, "outer_planes_before_relaxing": "Y, Ge at 0.6 Å, Ge at 2.4 Å, Y at 3.0 Å", "note": "The lattice lengths are the unstrained crystal's, and the bare levels the strained film's.", "bare_work_function_eV": 2.66}, "fit": "3 cells of YGe(010) on 1 of ZnS(10-10), with [001] along [1-210], in 47.2 Å² and 84 atoms; the film is strained by −3.1% and −3.7% in the plane and +1.2% along its normal", "values": {"electron_barrier_eV": 1.12, "hole_barrier_eV": 2.32, "work_of_separation_J_per_m2": 1.55, "shortest_distance_across_A": 2.63, "interface_dipole_eV": -1.85}, "standard_errors": {}, "definitions": {"electron_barrier_eV": "The substrate's conduction edge less the Fermi level.", "hole_barrier_eV": "The Fermi level less the substrate's valence edge.", "work_of_separation_J_per_m2": "The energy to part the interface into two relaxed slabs, with the film still strained.", "shortest_distance_across_A": "The shortest distance between an atom of the substrate and one of the film.", "interface_dipole_eV": "How far joining raises the film's levels against the substrate's, from where a common vacuum level puts them."}, "search": ["the learned potential PET-MAD, with D3's dispersion, relaxed 32 placings of 2 pairs of endings, and has a work of separation of 1.67 J/m² for this one", "ZnS ends, before relaxing and in one cell of its face, in ZnS, Zn₂S₂ at 1.1 Å, ZnS at 2.2 Å", "YGe ends, before relaxing and in one cell of its face, in Y, Ge at 0.6 Å, Ge at 2.4 Å, Y at 3.0 Å", "this ZnS is the 4H polytype, with four planes of anions to a repeat"], "other_endings": ["in the same DFT with YGe ending in Ge, Y at 0.6 Å, Y at 3.0 Å, which ranks 0.42 J/m² behind: electron barrier 1.54 eV, hole barrier 1.91 eV, dipole −0.61 eV and work of separation 1.18 J/m² (its joined cell's furthest atom, of Y, moved 0.94 Å)"], "bonding": "shortest distance across 2.63 Å (Ge–Zn, the film's atom first); contacts within 1.17 times their covalent radii and 0.7 Å of both atoms' shortest: Ge–Zn 2.1 per nm² at 2.63 Å, Y–S 8.5 per nm² at 2.81–2.85 Å, Y–Zn 10.6 per nm² at 3.02–3.30 Å", "structure": {"cell_A": [[3.796, 0.0, 0.0], [0.0, 12.425, 0.0], [0.0, 0.0, 48.0]], "symbols": "Zn S Zn Zn S S Zn S Zn S Zn Zn S S Zn S Zn S Zn Zn S S Zn S Zn S Zn Zn S S Zn S Zn S Zn Zn S S Zn S Zn S Zn Zn S S Zn S Y Ge Ge Y Y Ge Ge Y Y Ge Ge Y Y Ge Ge Y Y Ge Ge Y Y Ge Ge Y Y Ge Ge Y Y Ge Ge Y Y Ge Ge Y", "substrate_atoms": 48, "positions_from_the_learned_potential_A": [[3.8, 2.66, 7.53], [3.79, 0.62, 6.85], [1.89, 12.23, 7.91], [1.89, 6.01, 8.65], [1.9, 9.95, 7.98], [1.9, 3.84, 8.07], [3.79, 9.54, 9.12], [3.79, 7.03, 9.23], [1.9, 2.98, 10.36], [1.9, 0.69, 10.22], [3.79, 12.41, 11.38], [0.0, 6.2, 11.44], [3.8, 10.08, 11.4], [3.8, 3.87, 11.37], [1.9, 9.32, 12.48], [1.9, 6.99, 12.48], [0.0, 3.11, 13.58], [0.0, 0.78, 13.58], [1.9, 12.42, 14.67], [1.9, 6.21, 14.67], [1.9, 10.1, 14.67], [1.9, 3.89, 14.67], [3.8, 9.32, 15.77], [3.8, 6.99, 15.77], [1.9, 3.11, 16.86], [1.9, 0.78, 16.86], [0.0, 12.42, 17.96], [0.0, 6.21, 17.96], [0.0, 10.1, 17.96], [0.0, 3.89, 17.96], [1.9, 9.32, 19.06], [1.9, 6.99, 19.06], [0.0, 3.11, 20.15], [0.0, 0.78, 20.15], [1.9, 0.03, 21.29], [1.9, 6.18, 21.19], [1.9, 10.11, 21.28], [1.9, 3.87, 21.28], [3.8, 9.37, 22.36], [0.0, 7.02, 22.22], [1.9, 2.99, 23.43], [1.9, 0.71, 23.51], [3.79, 0.34, 24.9], [0.0, 5.95, 24.2], [0.0, 10.16, 24.62], [0.0, 3.71, 24.6], [1.9, 9.16, 25.56], [1.9, 6.87, 25.29], [1.89, 6.81, 41.15], [3.79, 4.74, 40.62], [1.89, 4.73, 38.8], [3.79, 6.8, 38.17], [1.9, 4.73, 35.82], [3.8, 2.66, 35.19], [1.9, 6.8, 33.4], [3.8, 4.73, 32.78], [1.9, 2.61, 30.4], [0.0, 4.7, 29.84], [1.9, 4.69, 28.14], [0.0, 6.77, 27.37], [1.89, 2.67, 41.15], [3.79, 0.59, 40.62], [1.89, 0.59, 38.8], [3.79, 2.66, 38.17], [1.9, 0.59, 35.82], [3.8, 10.94, 35.19], [1.9, 2.66, 33.4], [3.8, 0.59, 32.78], [1.9, 11.0, 30.4], [0.0, 0.6, 29.66], [1.9, 0.6, 27.76], [0.0, 2.69, 27.18], [1.89, 10.95, 41.15], [3.79, 8.88, 40.62], [1.89, 8.87, 38.8], [3.79, 10.94, 38.17], [1.9, 8.87, 35.82], [3.8, 6.8, 35.19], [1.9, 10.94, 33.4], [3.8, 8.87, 32.78], [1.9, 6.8, 30.42], [0.0, 8.91, 29.88], [1.9, 8.89, 28.14], [0.0, 10.92, 27.32]], "relaxed_positions_A": [[3.8, 2.66, 7.53], [3.79, 0.62, 6.85], [1.89, 12.23, 7.91], [1.89, 6.01, 8.65], [1.9, 9.95, 7.98], [1.9, 3.84, 8.07], [3.79, 9.54, 9.12], [3.79, 7.03, 9.23], [1.9, 2.98, 10.36], [1.9, 0.69, 10.22], [3.79, 12.41, 11.38], [0.0, 6.2, 11.44], [3.8, 10.08, 11.4], [3.8, 3.87, 11.37], [1.9, 9.32, 12.48], [1.9, 6.99, 12.48], [0.0, 3.11, 13.58], [0.0, 0.78, 13.58], [1.9, 12.42, 14.67], [1.9, 6.21, 14.67], [1.9, 10.1, 14.67], [1.9, 3.89, 14.67], [3.8, 9.32, 15.77], [3.8, 6.99, 15.77], [1.9, 3.11, 16.86], [1.9, 0.78, 16.86], [0.0, 12.42, 17.96], [0.0, 6.21, 17.96], [0.0, 10.1, 17.96], [0.0, 3.89, 17.96], [1.9, 9.32, 19.06], [1.9, 6.99, 19.06], [0.0, 3.11, 20.15], [0.0, 0.78, 20.15], [1.9, 0.03, 21.29], [1.9, 6.18, 21.2], [1.9, 10.11, 21.27], [1.9, 3.87, 21.27], [3.8, 9.37, 22.37], [0.0, 7.02, 22.21], [1.9, 2.97, 23.43], [1.9, 0.69, 23.49], [3.8, 0.44, 24.95], [0.0, 5.94, 24.2], [0.0, 10.16, 24.62], [0.0, 3.71, 24.61], [1.9, 9.14, 25.52], [1.9, 6.85, 25.28], [1.89, 6.82, 41.21], [3.79, 4.75, 40.68], [1.89, 4.75, 38.86], [3.8, 6.82, 38.23], [1.9, 4.75, 35.88], [3.8, 2.67, 35.25], [1.9, 6.82, 33.46], [3.8, 4.74, 32.84], [1.9, 2.65, 30.52], [0.0, 4.71, 29.85], [1.9, 4.67, 28.15], [0.0, 6.77, 27.39], [1.89, 2.68, 41.21], [3.79, 0.61, 40.68], [1.89, 0.6, 38.86], [3.8, 2.68, 38.23], [1.9, 0.6, 35.88], [3.8, 10.96, 35.25], [1.9, 2.67, 33.46], [3.8, 0.6, 32.84], [1.9, 10.98, 30.5], [0.0, 0.61, 29.82], [1.9, 0.63, 28.09], [0.0, 2.63, 27.2], [1.89, 10.96, 41.21], [3.79, 8.89, 40.68], [1.89, 8.89, 38.86], [3.8, 10.96, 38.23], [1.9, 8.89, 35.88], [3.8, 6.82, 35.25], [1.9, 10.96, 33.46], [3.8, 8.89, 32.84], [1.9, 6.81, 30.46], [0.0, 8.92, 29.88], [1.9, 8.92, 28.14], [0.0, 11.01, 27.34]], "largest_force_eV_per_A": 0.041}, "run_times": ["structure search with the learned potential PET-MAD and D3 (84 atoms): 230 s on 16 vCPUs (AMD EPYC).", "r²SCAN+rVV10 potentials and edges of a bulk crystal in our DFT code (8 atoms): 7 s on 16 vCPUs (AMD EPYC).", "HSE06 band edges of a bulk crystal in our DFT code (8 atoms): 20 s on 16 vCPUs (Intel Xeon).", "r²SCAN+rVV10 relaxation of a slab in our DFT code, 2 runs (36 to 84 atoms): 47 to 929 s each on 16 vCPUs (AMD EPYC, Intel Xeon).", "r²SCAN+rVV10 single point of a slab in our DFT code, 2 runs (36 to 84 atoms): 71 to 586 s each on 16 vCPUs (AMD EPYC).", "r²SCAN+rVV10 relaxation of a slab in our DFT code, 3 runs (36 to 84 atoms): 33 to 201 s each on 16 vCPUs (AMD EPYC, Intel Xeon).", "r²SCAN+rVV10 single point of a slab in our DFT code, 3 runs (36 to 84 atoms): 23 to 487 s each on 16 vCPUs (AMD EPYC, Intel Xeon)."]}